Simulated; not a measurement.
{"title": "Ordered monolayers of R–SH (R = 12,12,12-trifluorododecyl) on bare Co(0001)", "method": "Plane-wave PAW DFT in VASP 6.6.1, at 0 K with no vibrations. rev-vdW-DF2 relaxed the structures, and r²SCAN+rVV10, optB88-vdW and BEEF-vdW are single points on those. The three vdW-DFs use VASP's recommended PAW datasets at 500 eV, and r²SCAN+rVV10 harder ones at 600 eV. The single points have real-space projectors, a dipole correction and on a metal a finer mesh of k-points than the relaxations. Smearing is Gaussian, of 0.15 eV on a metal and otherwise 0.03, and energies are extrapolated to none. At each density, rigid molecules with extended chains were packed from random starts, the learned potential PET-MAD-S with D3 relaxed and varied the best of those, and DFT relaxed the lowest few. The free molecule is the lowest of up to four conformers, with its chain extended. The face is a ferromagnet, with collinear spins.", "known_errors": "This kind of calculation missed our marks against measured monolayers, each of which was compared at its measured density, or else at the one with the lowest energy per molecule. For 33 layers the change of work function was off by 0.5 to 0.6 eV (69 to 87%, by the functional), mostly too negative, which is about as poor as guessing one value. Only 8 of those were measured from a clean face, and there rev-vdW-DF2 was off by 0.4 eV (56%). The tilts of 22 were off by 23° (109%), mostly too large. The thicknesses of 13 were off by 18%, and the densities of 18 by 19%, both mostly too small. The energies are unchecked. A second, harder search of 55 random layers found a packing over 0.1 eV lower for 3 of them, by up to 0.3 eV (16%). It moved their changes of work function, which depend strongly on the packing, by about 0.14 eV (12%) on average, and by up to 1.6 eV. Finer k-points moved 16 layers' energies by at most 0.02 eV (0.3% on average). The layer is a perfect crystal with at most three molecules in its cell, on a flat face. So small a cell can space the heads unevenly, which overstates a layer's crowding. A real layer has disordered chains, domains and pinholes, and may rebuild the face, as thiolates do on Cu, Ag and Au by binding adatoms. The search started from the stated form of the head, with acidic protons free to move, so another form may be lower. No barrier to forming the layer, or to its falling apart, was calculated. The energies leave out the entropy that a gas loses on binding, and any solvent, so they don't by themselves say which density forms. ", "face": {"name": "bare Co(0001)", "made": "The slab was cut from the bulk crystal, with 4 atomic layers. The lowest 2 are held at the bulk's places. It keeps the lattice constants of r²SCAN+rVV10, and was relaxed again in each layer's own cell."}, "molecule": {"formula": "C₁₂H₂₃F₃S", "smiles": "SCCCCCCCCCCCC(F)(F)F", "R": "12,12,12-trifluorododecyl"}, "equation": "R–SH → RS* + ½ H₂", "notation": "* marks what is on the face, and a negative energy is downhill from the clean face and the gas. A tilt is from the face's normal, and the thickness runs from the clean face's highest atom to each molecule's highest, both other than H, and is averaged over the cell's molecules. The change of work function is that of the vacuum level over the face, against that under the slab. The change of moment is the whole cell's spin less the clean slab's, and is uncertain by about 0.2 μB, a third of a thiolate's.", "layers": [{"molecules_per_nm²": 4.76, "area_per_molecule_Å²": 21.0, "molecules_in_the_cell": 1, "k_points": "10×10, and 7×7 in r²SCAN+rVV10", "energy_of_the_equation_per_molecule_eV": {"rev-vdW-DF2": -2.67, "r²SCAN+rVV10": -2.7, "optB88-vdW": -3.05, "BEEF-vdW": -1.99}, "energy_per_area_in_rev-vdW-DF2_eV_per_nm²": -12.7, "change_of_work_function_eV": {"rev-vdW-DF2": -0.25, "r²SCAN+rVV10": -0.29, "optB88-vdW": -0.2, "BEEF-vdW": -0.05}, "change_of_moment_per_molecule_μB": {"rev-vdW-DF2": -0.7, "r²SCAN+rVV10": 0.0, "optB88-vdW": -0.7, "BEEF-vdW": -0.5}, "work_function_of_the_clean_slab_eV": {"rev-vdW-DF2": 5.22, "r²SCAN+rVV10": 5.09, "optB88-vdW": 5.24, "BEEF-vdW": 5.13}, "tilt_of_each_tail_degrees": [34], "thickness_Å": 15.9, "gauche_bonds_within_the_cell's_tails": 0, "each_molecule's_bonds_to_the_face_Å": ["S–Co 2.19, S–Co 2.20, S–Co 2.38"], "packings_relaxed_with_the_potential": 57, "DFT's_other_packings_above_it_eV_per_molecule": [0.03, 0.09]}, {"molecules_per_nm²": 3.81, "area_per_molecule_Å²": 26.3, "molecules_in_the_cell": 1, "k_points": "7×10, and 5×7 in r²SCAN+rVV10", "energy_of_the_equation_per_molecule_eV": {"rev-vdW-DF2": -2.62, "r²SCAN+rVV10": -2.64, "optB88-vdW": -2.96, "BEEF-vdW": -1.98}, "energy_per_area_in_rev-vdW-DF2_eV_per_nm²": -10.0, "change_of_work_function_eV": {"rev-vdW-DF2": -1.06, "r²SCAN+rVV10": -1.14, "optB88-vdW": -1.01, "BEEF-vdW": -0.88}, "change_of_moment_per_molecule_μB": {"rev-vdW-DF2": -0.6, "r²SCAN+rVV10": 0.1, "optB88-vdW": -0.5, "BEEF-vdW": -0.5}, "work_function_of_the_clean_slab_eV": {"rev-vdW-DF2": 5.22, "r²SCAN+rVV10": 5.12, "optB88-vdW": 5.23, "BEEF-vdW": 5.14}, "tilt_of_each_tail_degrees": [47], "thickness_Å": 13.7, "gauche_bonds_within_the_cell's_tails": 0, "each_molecule's_bonds_to_the_face_Å": ["S–Co 2.20, S–Co 2.24, S–Co 2.25"], "packings_relaxed_with_the_potential": 60, "DFT's_other_packings_above_it_eV_per_molecule": [0.01, 0.01]}, {"molecules_per_nm²": 3.17, "area_per_molecule_Å²": 31.5, "molecules_in_the_cell": 1, "k_points": "7×9, and 5×6 in r²SCAN+rVV10", "energy_of_the_equation_per_molecule_eV": {"rev-vdW-DF2": -2.75, "r²SCAN+rVV10": -2.82, "optB88-vdW": -3.1, "BEEF-vdW": -2.0}, "energy_per_area_in_rev-vdW-DF2_eV_per_nm²": -8.7, "change_of_work_function_eV": {"rev-vdW-DF2": -0.97, "r²SCAN+rVV10": -1.01, "optB88-vdW": -0.93, "BEEF-vdW": -0.79}, "change_of_moment_per_molecule_μB": {"rev-vdW-DF2": -0.8, "r²SCAN+rVV10": 0.2, "optB88-vdW": -0.8, "BEEF-vdW": -0.5}, "work_function_of_the_clean_slab_eV": {"rev-vdW-DF2": 5.23, "r²SCAN+rVV10": 5.11, "optB88-vdW": 5.24, "BEEF-vdW": 5.14}, "tilt_of_each_tail_degrees": [57], "thickness_Å": 11.4, "gauche_bonds_within_the_cell's_tails": 0, "each_molecule's_bonds_to_the_face_Å": ["S–Co 2.20, S–Co 2.20, S–Co 2.49"], "packings_relaxed_with_the_potential": 72, "DFT's_other_packings_above_it_eV_per_molecule": [0.01, 0.12]}], "between_the_densities": {"molecules_per_nm²_with_the_lowest_energy_per_molecule": {"rev-vdW-DF2": 3.17, "r²SCAN+rVV10": 3.17, "optB88-vdW": 3.17, "BEEF-vdW": 3.17}, "one_density_is_within_0.05_eV_of_the_lowest_in_every_method": true, "energy_of_each_added_molecule_eV": {"from 3.17 to 3.81 per nm²": {"rev-vdW-DF2": -1.9, "r²SCAN+rVV10": -1.7, "optB88-vdW": -2.3, "BEEF-vdW": -1.9}, "from 3.81 to 4.76 per nm²": {"rev-vdW-DF2": -2.9, "r²SCAN+rVV10": -3.0, "optB88-vdW": -3.4, "BEEF-vdW": -2.0}}, "note": "An added molecule's energy is a small difference between two layers, which magnifies their errors several times."}, "structure_of_one_layer": {"molecules_per_nm²": 3.81, "cell_Å": [[-6.158, -2.133, 0.0], [0.0, -4.267, 0.0], [0.0, 0.0, 42.0]], "atoms_Å": ["Co -4.93 -2.84 1.00 held", "Co -3.69 -3.56 3.00 held", "Co -4.93 -2.83 5.04", "Co -3.69 -3.56 6.95", "Co -2.46 -2.84 1.00 held", "Co -1.23 -3.56 3.00 held", "Co -2.45 -2.84 5.02", "Co -1.28 -3.55 7.01", "Co -3.69 -4.98 1.00 held", "Co -2.46 -1.42 3.00 held", "Co -3.70 -4.97 5.02", "Co -2.46 -1.43 6.95", "Co -1.23 -0.71 1.00 held", "Co 0.00 -1.42 3.00 held", "Co -1.23 -0.70 5.04", "Co -0.00 -1.40 7.00", "Co 0.00 -2.84 1.00 held", "Co -4.93 -5.69 3.00 held", "Co 0.00 -2.84 5.05", "Co -4.87 -5.68 7.01", "S -6.11 -2.07 8.70", "C -5.84 -3.03 10.27", "C -4.39 -3.41 10.49", "C -4.18 -3.97 11.90", "C -2.75 -4.43 12.18", "C -2.56 -4.87 13.64", "C -1.16 -5.39 13.95", "C -0.97 -5.77 15.41", "C 0.41 -6.34 15.73", "C 0.58 -6.69 17.21", "C 1.94 -7.30 17.54", "C 2.05 -7.63 19.03", "C 3.37 -8.24 19.42", "F 3.31 -8.84 20.65", "F 3.76 -9.21 18.52", "F 4.41 -7.35 19.48", "H -6.50 -3.92 10.21", "H -6.21 -2.37 11.07", "H -3.74 -2.52 10.34", "H -4.08 -4.15 9.72", "H -4.47 -3.21 12.64", "H -4.87 -4.83 12.06", "H -2.48 -5.25 11.50", "H -2.05 -3.60 11.95", "H -3.30 -5.66 13.88", "H -2.79 -4.02 14.31", "H -0.93 -6.26 13.31", "H -0.41 -4.61 13.67", "H -1.16 -4.88 16.05", "H -1.74 -6.51 15.70", "H 0.60 -7.24 15.11", "H 1.19 -5.60 15.43", "H -0.21 -7.40 17.51", "H 0.42 -5.78 17.82", "H 2.08 -8.23 16.95", "H 2.75 -6.61 17.24", "H 1.91 -6.73 19.66", "H 1.27 -8.35 19.32"]}, "run_times": ["rev-vdW-DF2 relaxation of a molecule in VASP, with the learned potential PET-MAD-S choosing the steps, 2 runs (39 atoms): 361 to 436 s each on 32 vCPUs (AMD EPYC).", "single points of a molecule in VASP, in rev-vdW-DF2, optB88-vdW, BEEF-vdW (39 atoms): 687 s on 32 vCPUs (AMD EPYC).", "single points of a molecule in VASP, in r²SCAN+rVV10 (39 atoms): 349 s on 32 vCPUs (AMD EPYC).", "rev-vdW-DF2 relaxation of a molecule in VASP, with the learned potential PET-MAD-S choosing the steps (2 atoms): 160 s on 8 vCPUs (AMD EPYC).", "single points of a molecule in VASP, in rev-vdW-DF2, optB88-vdW, BEEF-vdW (2 atoms): 206 s on 8 vCPUs (AMD EPYC).", "single points of a molecule in VASP, in r²SCAN+rVV10 (2 atoms): 183 s on 8 vCPUs (AMD EPYC).", "search over packings with the learned potential PET-MAD-S and D3, 3 runs (54 to 62 atoms): 222 to 235 s each on 16 vCPUs (AMD EPYC, Intel Xeon).", "rev-vdW-DF2 relaxation in VASP, with the learned potential PET-MAD-S choosing the steps, 9 runs (54 to 62 atoms): 4,521 to 21,456 s each on 32 vCPUs (AMD EPYC, Intel Xeon).", "rev-vdW-DF2 relaxation in VASP, with the learned potential PET-MAD-S choosing the steps, 8 runs (16 to 24 atoms): 1,622 to 5,184 s each on 16 vCPUs (AMD EPYC).", "single points in VASP, in rev-vdW-DF2, optB88-vdW, BEEF-vdW, with spin, 10 runs (16 to 62 atoms): 2,452 to 7,629 s each on 32 vCPUs (AMD EPYC).", "single points in VASP, in r²SCAN+rVV10, with spin, 6 runs (16 to 62 atoms): 4,446 to 16,460 s each on 32 vCPUs (AMD EPYC)."]}